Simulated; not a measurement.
{"formula": "Sr5SbP2", "space_group": "I4/mcm", "property": "orbital make-up of the electronic states", "method": {"name": "r²SCAN+rVV10, with Löwdin's projections of the states", "program": "our DFT code", "known_error": "In our tests on 61 crystals, our DFT code and VASP agreed within 0.05 eV on a centre and 1 point on a share nine times in ten, but another choice of orbitals often changes a share by 10 to 60% of itself, and typically moves a centre by 0.1 eV, or by 0.3 for an early metal's d and 0.7 for a metal's p."}, "notes": ["Our DFT code projects the states on free atoms' orbitals, made orthogonal by Löwdin's method, and our own script averages over energy, so counts and shares are approximate.", "A shell's centre is the mean energy of the middle 80% of its filled states, over all its element's atoms, and its marks are the means around their 10% and 90% points. Its count includes its share of the bonds, so a formally empty shell has one too.", "Energies are from the valence-band top, and states are counted down to −17 eV. A shell may have gaps between its marks, so its centre is a mean and needn't be a level. Weight in a distant band can pull a mark far out, and the centre too.", "The shares of the highest filled and the lowest empty state are means over any states that are degenerate with them. Those within 0.3 eV can differ, since a flatter band nearby can outweigh that state.", "The rest of the states lies in shells that aren't named, such as most elements' outer s, or in no orbital, as between the atoms. Most metals' empty p shells aren't projected on, so their neighbours' counts and shares take in part of that weight.", "The empty d shell of Sr is projected on for the shares, and not for the counts.", "The d shell of Sr is wide enough to take in part of the neighbours' states, so its weight in the filled states can be too high.", "These states are calculated without spin–orbit coupling, which would split Sb 5p.", "The remaining notes are on the crystal's structure and ground state.", "r²SCAN+rVV10 can choose the wrong magnetic order, or give one to a crystal that really has none."], "structure": {"cell": {"a": 8.409, "c": 14.448}, "sites": [["Sr", "4c", 0, 0, 0], ["Sr", "16l", 0.1516, 0.6516, 0.1326], ["Sb", "4a", 0, 0, 0.25], ["P", "8h", 0.3428, 0.8428, 0]], "relaxed_in": "r²SCAN+rVV10", "starting_structure": "a guess, made by putting other elements into another crystal's structure, and relaxing or resizing it with learned potentials"}, "values": {"filled_shells": {"Sb 5s": {"electrons_per_atom": 1.8, "centre_eV": -8.79, "lower_mark_eV": -8.8, "upper_mark_eV": -8.4}, "Sb 5p": {"electrons_per_atom": 4.9, "centre_eV": -1.93, "lower_mark_eV": -2.9, "upper_mark_eV": -1.4}, "P 3p": {"electrons_per_atom": 4.9, "centre_eV": -1.96, "lower_mark_eV": -3.0, "upper_mark_eV": -1.2}}, "shares_within_0.3_eV_of_the_valence_band_top_percent": {"Sr 4d": 48, "P 3p": 18, "Sb 5p": 6, "the rest": 28}, "shares_within_0.3_eV_of_the_conduction_band_bottom_percent": {"Sr 4d": 67, "P 3p": 4, "Sb 5p": 1, "Sb 5s": 1, "the rest": 26}, "shares_of_the_highest_filled_state_percent": {"Sr 4d": 36, "P 3p": 28, "Sb 5p": 8, "the rest": 27}, "shares_of_the_lowest_empty_state_percent": {"Sr 4d": 60, "P 3p": 3, "Sb 5s": 1, "Sb 5p": 1, "the rest": 36}}, "ground_state": {"method": "r²SCAN+rVV10", "program": "our DFT code", "energy_above_hull_meV_per_atom": 0, "magnetic_order": "antiferromagnetic"}, "notes_on_the_results": {"notes": ["The remaining notes are on the crystal's structure and ground state.", "Each spin is spread over several atoms or lies between them. The spin density's absolute value adds up to 0.91 μB per formula unit, and the moments within atomic spheres, without their signs, to 0.15. The state that counts as parallel spins has a net moment of 1.00 μB per formula unit."]}, "run_times": {"this_property": ["Our DFT code, r²SCAN+rVV10 single point with density of states, 2 runs (32 atoms, 48 k-points, 180-point k-mesh for the density of states, spin-polarised): 6.9 to 7.0 min each on 16 vCPUs (Intel Xeon).", "Of these, the runs added for the analysis of the shells (methods run: r²SCAN+rVV10) used 1.9 vCPU-hours.", "Of these, the runs added for the analysis of the band edges (methods run: r²SCAN+rVV10) used 1.8 vCPU-hours.", "A calculation may also rest on runs that weren't added for it."]}}